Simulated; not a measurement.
{"formula": "Ni8In2As", "space_group": "P4/mmm", "property": "plasma frequency and Fermi velocity", "method": {"name": "r²SCAN", "program": "The DFT code and BoltzTraP2 26.3.1", "known_error": "In our tests on 28 metals, its plasma frequencies missed the measured ones by 13% in the median and were mostly too high, most of all in the magnets Fe and FeSn, at 1.7 and 2.6 times the measured."}, "notes": ["BoltzTraP2 interpolated the bands from 355 irreducible k-points. The sums over the Fermi surface are at 300 K, without spin–orbit coupling. The plasma frequency is Drude's, unscreened. All electrons are taken to have one mean free path λ, which isn't calculated. Correlations that make electrons heavier are left out.", "These are the figures of the magnetic order that is given, and can change much with that order."], "caution": "The crystal's structure or ground state is in some doubt; see the notes after the results.", "values": {"plasma_frequency_eV": 2.84, "rms_fermi_velocity_1e5_m_per_s": 2.42, "resistivity_times_mean_free_path_1e-16_ohm_m2": 19.3, "lowest_plasma_frequency_eV": 2.77, "highest_plasma_frequency_eV": 2.87, "resistivity_times_mean_free_path_along_best_axis_1e-16_ohm_m2": 18.0, "resistivity_times_mean_free_path_along_worst_axis_1e-16_ohm_m2": 19.9, "spin_polarisation_of_current_percent": 25}, "structure": {"cell": {"a": 3.715, "c": 10.147}, "sites": [["Ni", "2e", 0, 0.5, 0.5], ["Ni", "2g", 0, 0, 0.3231], ["Ni", "4i", 0, 0.5, 0.1357], ["In", "2h", 0.5, 0.5, 0.3176], ["As", "1a", 0, 0, 0]], "relaxed_in": "r²SCAN", "starting_structure": "a guess, made by putting other elements into another crystal's structure, and relaxing or resizing it with learned potentials"}, "ground_state": {"method": "r²SCAN", "program": "dft", "energy_above_hull_meV_per_atom": 33, "magnetic_order": "ferromagnetic", "kind_of_order_is_decided_in_this_method": false}, "notes_on_the_results": {"notes": ["The plasma frequency is 2.87 eV in the ab plane and 2.77 along c, with a root mean square of 2.84.", "The resistivity times λ is 19.9 × 10⁻¹⁶ Ω m² in the ab plane and 18.0 along c, with a harmonic mean of 19.3.", "The mean plasma frequency is 2.24 eV for the majority spin and 1.74 eV for the minority spin, which add in squares. In these sums the two spins have 0.12 and 0.55 states per eV and atom, with root-mean-square velocities of 4.46 and 1.64 × 10⁵ m/s. With one relaxation time, the current's spin polarisation is 25%, in favour of the majority spin.", "The remaining notes are on the crystal's structure and ground state.", "The magnetic order is undecided, since the lowest states are too close to rank with confidence. DFT often gives a metal weak moments that the real one lacks, so this one's may not be real."]}, "run_times": {"this_property": ["r²SCAN single point with band energies, 5 runs (11 atoms, 784 k-points, spin-polarised): from 17 s (bands at 60 k-points) to 47 s (bands at 320 k-points) on 16 vCPUs (AMD EPYC), summing to 2.4 min.", "BoltzTraP2, band interpolation and Boltzmann transport, 3 runs (11 atoms): from 6 s (26 bands, 60 irreducible k-points) to 8 s (26 bands, 355 irreducible k-points) on 4 vCPUs (AMD EPYC), summing to 20 s.", "Together these used 39 vCPU-minutes."]}}